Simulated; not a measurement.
{"material": "F-43m ZnSe(100) on P4/nmm PrOBr(001)", "family": "junctions of semiconductors and insulators", "design": {"substrate": "PrOBr", "film": "ZnSe", "fit": 1}, "method": "One abrupt interface between two stoichiometric slabs in vacuum, at 0 K, with the film strained to the substrate. Indices are on the axes of each space group's standard setting. Each crystal was relaxed beforehand in r²SCAN+rVV10 in VASP. The learned potential PET-MAD ranked its faces and endings, and with D3 chose the arrangement, and but for magnetic metals and some other magnets set the film's thinning and inner displacements and each slab's far face, which DFT holds as they are. r²SCAN+rVV10 in our DFT code (PAW, 480 eV, dipole correction) relaxed up to 6 Å on each side of the interface, and the same atoms of each slab alone, for up to three pairs of endings. The values are those of the pair with the highest work of separation less the cost of its two cuts, which is the potential's less what the bare slabs gain in DFT. Band edges are those of the unstrained bulk crystals in HSE06, plus any spin–orbit shift from r²SCAN in VASP, lined up by the atoms' potentials in each slab's middle, and followed to the interface along any field there.", "check_against_measurements": {"summary": "The valence offsets were compared with published measurements on 103 pairs, whatever face was measured, and the conduction offsets on 40, many of them derived from measured gaps. They were 0.91 and 0.93 eV off (root mean square). Half of the valence offsets were within 0.38 eV, but 19 missed by over 1 eV, and the worst by 3.9 eV. Sorted afterwards, those with a face that is said to be made neutral by a partly filled plane, or with a warning of a field, did no better than predicting no change, and those with a gap of over 6 eV were about 1.2 eV off. The work and the dipole are unchecked. About a fifth of the library was added after this comparison: most of its magnets, ordered alloys and semimetals, every crystal of over 24 atoms, and those with Pr, Nd or a noble gas.", "properties": {"valence offset": {"bar": "missed, with a mean error in a change of 0.92 eV, against a bar of 0.35 and 1.76 for predicting no change", "least_change_taken_as_resolved": "0.95 eV"}, "conduction offset": {"bar": "missed, with a mean error in a change of 0.70 eV, against a bar of 0.35 and 1.42 for predicting no change", "least_change_taken_as_resolved": "0.95 eV"}}}, "known_limit": "Our DFT code often warns that a k-mesh, which is shifted off Γ, lacks the crystal's symmetry. For 107 bulk crystals with that warning, the HSE06 gaps were within 0.1 eV of VASP's. Its effect on the slabs is untested.", "warnings": ["The 4f electrons of Pr are held in the core, as for a trivalent atom, by pslibrary's PAW files with an added f projector that was set by agreement with VASP.", "In real PrOBr, 4f levels can lie inside this gap, which may then be narrower by over 1 eV, with a higher valence edge, and neither code has them.", "Nothing tests how far the two crystals would react in time, or whether this interface could be grown. Other faces, endings or oxygen contents can give very different values."], "caution": "Some of these results are doubtful; see the notes after them.", "substrate": {"formula": "PrOBr", "space_group": "P4/nmm", "lattice_lengths_A": [4.102, 4.102, 7.367], "face": "(001)", "cells_in_the_ending": 1, "outer_planes_before_relaxing": "Br, Pr at 1.5 Å, O₂ at 2.7 Å", "on_the_relaxed_bare_face": "each element's outermost atom lies at a depth of 0.0 Å for Br, 1.6 Å for Pr and 2.8 Å for O", "hse06_gap_eV": 5.38, "r2scan_rvv10_gap_without_spin_orbit_coupling_eV": 4.8, "spin_orbit_coupling_included": true, "bare_ionisation_energy_eV": 7.69, "bare_electron_affinity_eV": 2.32}, "film": {"formula": "ZnSe", "space_group": "F-43m", "lattice_lengths_A": [5.645, 5.645, 5.645], "face": "(100)", "cells_in_the_ending": 2, "outer_planes_before_relaxing": "Zn, Se₂ at 1.4 Å, Zn₂ at 2.8 Å", "on_the_relaxed_bare_face": "each element's outermost atom lies at a depth of 0.0 Å for Zn and 0.1 Å for Se", "note": "The lattice lengths are the unstrained crystal's, and the bare levels the strained film's.", "hse06_gap_eV": 2.34, "r2scan_rvv10_gap_without_spin_orbit_coupling_eV": 1.87, "spin_orbit_coupling_included": true, "bare_ionisation_energy_eV": 5.93, "bare_electron_affinity_eV": 3.59}, "fit": "2 cells of ZnSe(100) on 2 of PrOBr(001), with [001] along [110], in 33.7 Å² and 64 atoms; the film is strained by +2.8% and +2.8% in the plane and −3.2% along its normal", "values": {"valence_offset_eV": 2.05, "conduction_offset_eV": -0.99, "work_of_separation_J_per_m2": 0.44, "shortest_distance_across_A": 2.88, "interface_dipole_eV": 0.29, "alignment": "straddling (type I), with the lower conduction edge in ZnSe and the higher valence edge in ZnSe"}, "standard_errors": {}, "definitions": {"valence_offset_eV": "The film's valence edge less the substrate's.", "conduction_offset_eV": "The film's conduction edge less the substrate's.", "work_of_separation_J_per_m2": "The energy to part the interface into two relaxed slabs, with the film still strained.", "shortest_distance_across_A": "The shortest distance between an atom of the substrate and one of the film.", "interface_dipole_eV": "How far joining raises the film's levels against the substrate's, from where a common vacuum level puts them."}, "search": ["the learned potential PET-MAD, with D3's dispersion, relaxed 32 placings of 2 pairs of endings, and has a work of separation of 0.49 J/m² for this one", "PrOBr ends, before relaxing and in one cell of its face, in Br, Pr at 1.5 Å, O₂ at 2.7 Å", "ZnSe(100) is made neutral by a partly filled outer plane, and ends, before relaxing and in 2 cells of its face, in Zn, Se₂ at 1.4 Å, Zn₂ at 2.8 Å", "the potential has no spin, and was given La in place of Pr"], "other_endings": ["in the same DFT with ZnSe ending in Se, Zn₂ at 1.4 Å, Se₂ at 2.8 Å, which ranks 0.55 J/m² behind: valence offset +0.17 eV, conduction offset −2.87 eV, dipole −0.33 eV and work of separation 0.18 J/m², with a bare ionisation energy of 7.19 eV for ZnSe and Se–Br nearest across (its joined cell's furthest atom, of Zn, moved 0.51 Å)"], "bonding": "shortest distance across 2.88 Å (Zn–Br, the film's atom first); contacts within 1.17 times their covalent radii and 0.7 Å of both atoms' shortest: none", "structure": {"cell_A": [[4.102, 4.102, 0.0], [-4.102, 4.102, 0.0], [0.0, 0.0, 53.76]], "symbols": "Br Pr O O Pr Br Br Pr O O Pr Br Br Pr O O Pr Br Br Pr O O Pr Br Br Pr O O Pr Br Br Pr O O Pr Br Zn Se Se Zn Zn Se Se Zn Zn Se Se Zn Zn Se Se Zn Zn Se Se Zn Zn Se Se Zn Zn Se Se Zn", "substrate_atoms": 36, "positions_from_the_learned_potential_A": [[-2.05, 4.1, 7.19], [0.0, 2.05, 8.8], [-4.1, 4.1, 10.01], [-2.05, 6.15, 10.01], [-2.05, 4.1, 11.23], [0.0, 2.05, 12.74], [-2.05, 4.1, 14.75], [0.0, 2.05, 16.24], [0.0, 0.0, 17.43], [2.05, 2.05, 17.43], [-2.05, 4.1, 18.62], [0.0, 2.05, 20.11], [-2.05, 4.1, 22.12], [0.0, 2.05, 23.62], [-4.1, 4.1, 24.86], [-2.05, 6.15, 24.84], [-2.05, 4.1, 26.06], [0.0, 2.1, 27.58], [2.05, 4.1, 7.19], [0.0, 6.15, 8.8], [0.01, 4.1, 10.01], [-2.05, 2.05, 10.01], [2.05, 4.1, 11.23], [0.0, 6.15, 12.74], [2.05, 4.1, 14.75], [0.0, 6.15, 16.24], [0.0, 4.1, 17.43], [-2.05, 2.05, 17.43], [2.05, 4.1, 18.62], [0.0, 6.15, 20.11], [2.05, 4.1, 22.12], [0.0, 6.15, 23.62], [0.0, 4.1, 24.84], [-2.05, 2.05, 24.84], [2.06, 4.1, 26.05], [0.0, 6.1, 27.58], [2.05, 6.14, 46.57], [-2.04, 4.28, 46.48], [2.06, 3.89, 46.48], [0.01, 8.19, 45.06], [0.01, 4.09, 45.06], [0.0, 2.04, 43.68], [0.02, 6.14, 43.68], [2.06, 6.14, 42.31], [-2.04, 6.14, 42.31], [-2.04, 4.09, 40.94], [2.06, 4.09, 40.94], [0.01, 8.19, 39.58], [0.01, 4.09, 39.58], [0.01, 2.04, 38.21], [0.01, 6.14, 38.21], [2.06, 6.14, 36.84], [-2.04, 6.14, 36.84], [-2.04, 4.09, 35.48], [2.06, 4.09, 35.48], [0.01, 8.19, 34.1], [0.01, 4.09, 34.12], [0.01, 2.05, 32.75], [0.01, 6.13, 32.76], [2.06, 6.14, 31.37], [-2.04, 6.14, 31.37], [-2.25, 4.09, 29.99], [2.25, 4.09, 29.99], [-0.0, 4.07, 29.66]], "relaxed_positions_A": [[-2.05, 4.1, 7.19], [0.0, 2.05, 8.8], [-4.1, 4.1, 10.01], [-2.05, 6.15, 10.01], [-2.05, 4.1, 11.23], [0.0, 2.05, 12.74], [-2.05, 4.1, 14.75], [0.0, 2.05, 16.24], [0.0, 0.0, 17.43], [2.05, 2.05, 17.43], [-2.05, 4.1, 18.62], [0.0, 2.05, 20.11], [-2.05, 4.1, 22.12], [0.0, 2.05, 23.62], [-4.1, 4.1, 24.83], [-2.05, 6.15, 24.82], [-2.05, 4.1, 26.01], [0.0, 2.1, 27.52], [2.05, 4.1, 7.19], [0.0, 6.15, 8.8], [0.01, 4.1, 10.01], [-2.05, 2.05, 10.01], [2.05, 4.1, 11.23], [0.0, 6.15, 12.74], [2.05, 4.1, 14.75], [0.0, 6.15, 16.24], [0.0, 4.1, 17.43], [-2.05, 2.05, 17.43], [2.05, 4.1, 18.62], [0.0, 6.15, 20.11], [2.05, 4.1, 22.12], [0.0, 6.15, 23.62], [0.0, 4.1, 24.8], [-2.05, 2.05, 24.82], [2.05, 4.1, 26.01], [0.0, 6.1, 27.52], [2.05, 6.14, 46.52], [-2.04, 4.29, 46.43], [2.06, 3.89, 46.43], [0.01, 8.19, 45.02], [0.01, 4.09, 45.02], [-0.0, 2.04, 43.64], [0.01, 6.14, 43.63], [2.06, 6.14, 42.27], [-2.05, 6.14, 42.27], [-2.05, 4.09, 40.9], [2.06, 4.09, 40.9], [0.01, 8.2, 39.53], [0.01, 4.09, 39.53], [0.01, 2.04, 38.17], [0.01, 6.14, 38.17], [2.06, 6.14, 36.8], [-2.05, 6.14, 36.8], [-2.05, 4.09, 35.43], [2.06, 4.09, 35.43], [0.01, 8.19, 34.06], [0.01, 4.09, 34.08], [0.01, 2.05, 32.71], [0.01, 6.13, 32.71], [2.06, 6.14, 31.33], [-2.04, 6.14, 31.33], [-2.25, 4.09, 29.94], [2.26, 4.09, 29.94], [0.01, 4.09, 29.61]], "largest_force_eV_per_A": 0.037}, "notes_on_the_results": {"warnings": ["ZnSe's bare levels, and so the dipole, are those of its partly filled plane, and may be far from a real surface's. So may the line-up, where the crystals hardly bond.", "Alone, the slab of ZnSe has rearranged, moving an atom of Zn by 1.2 Å, much as in the joined cell. Its bare levels are that slab's, and the work is measured against it."]}, "run_times": ["structure search with the learned potential PET-MAD and D3 (64 atoms): 119 s on 16 vCPUs (AMD EPYC).", "r²SCAN+rVV10 potentials and edges of a bulk crystal in our DFT code, 2 runs (2 to 6 atoms): 5 to 11 s each on 16 vCPUs (AMD EPYC, Intel Xeon).", "HSE06 band edges of a bulk crystal in our DFT code (6 atoms): 23 s on 16 vCPUs (AMD EPYC).", "HSE06 band edges of a bulk crystal in our DFT code (2 atoms): 6 s on 16 vCPUs (AMD EPYC).", "r²SCAN+rVV10 relaxation of a slab in our DFT code, 5 runs (28 to 64 atoms): 29 to 200 s each on 16 vCPUs (AMD EPYC, Intel Xeon).", "r²SCAN+rVV10 single point of a slab in our DFT code, 5 runs (28 to 64 atoms): 12 to 114 s each on 16 vCPUs (AMD EPYC, Intel Xeon)."]}